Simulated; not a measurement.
{"formula": "Ba2YTaO6", "space_group": "C2/m", "property": "effective masses", "method": {"name": "r²SCAN without spin–orbit coupling or phonons, as the bare bands' conductivity masses, averaged over each edge's carriers at 300 K", "program": "The DFT code and BoltzTraP2 26.3.1", "known_error": "In our tests against HSE06 with spin–orbit coupling, r²SCAN's mean masses were 8% off for the electrons of 12 semiconductors and 13% off for the holes of nine, which were mostly too light."}, "notes": ["A carrier's mass is the harmonic mean over directions.", "The distance to the next band is the least at one k-point, among the states within 0.1 eV of the edge.", "Spin–orbit coupling on its heavy atoms can change the masses markedly.", "Coordinates of k are in the reciprocal axes of the conventional cell.", "The remaining notes are on the crystal's structure and ground state.", "In a wide-gap oxide of Ti, V, Nb, Ta, Mo or W, the gap in r²SCAN is typically 0 to 15% below the measured edge of absorption, by our tests."], "values": {"electron_mass_mₑ": 0.72, "electron_masses_by_direction_mₑ": {"along b": 0.58, "along c": 0.61, "normal to the bc plane": 1.2}, "electron_density_of_states_mass_mₑ": 1.8, "effective_density_of_conduction_states_at_300_K_per_cm3": 6.2e+19, "conduction_bottom_at": "Γ", "distance_to_the_next_conduction_band_eV": 0.0, "hole_mass_mₑ": 2.6, "hole_masses_by_direction_mₑ": {"at 3° from c": 2.4, "along b": 2.5, "at 3° from the normal to the bc plane": 3.1}, "hole_density_of_states_mass_mₑ": 11, "effective_density_of_valence_states_at_300_K_per_cm3": 8.6e+20, "valence_top_at": "near k = (0.4, 0, 0)", "distance_to_the_next_valence_band_eV": 0.0}, "structure": {"cell": {"a": 10.344, "b": 5.973, "c": 5.989, "beta": 125.33}, "sites": [["Ba", "4i", 0.2498, 0, 0.7489], ["Y", "2a", 0, 0, 0], ["Ta", "2d", 0, 0.5, 0.5], ["O", "4i", 0.2647, 0, 0.2299], ["O", "8j", 0.0178, 0.2641, 0.2829]], "relaxed_in": "r²SCAN", "starting_structure": "a guess, made by putting other elements into another crystal's structure, and relaxing or resizing it with learned potentials"}, "ground_state": {"method": "r²SCAN", "program": "dft", "energy_above_hull_meV_per_atom": 0, "magnetic_order": "none"}, "notes_on_the_results": {"notes": ["The valence band comes within 0.02 eV of its top at Γ too."]}, "run_times": {"this_property": ["r²SCAN single point with band energies, 2 runs (10 atoms, 4×4×4 k-mesh): 7 s (bands at 2 k-points) and 15 s (bands at 100 k-points) on 4 vCPUs (AMD EPYC).", "r²SCAN single point with band energies, 4 runs (10 atoms, 4×4×4 k-mesh): from 7 s (bands at 264 k-points) to 10 s (bands at 320 k-points) on 16 vCPUs (AMD EPYC), summing to 33 s.", "BoltzTraP2, band interpolation and Boltzmann transport (10 atoms, 9 bands, 622 irreducible k-points): 9 s on 4 vCPUs (AMD EPYC).", "Together these used 11 vCPU-minutes."]}}